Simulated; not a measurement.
{"formula": "LaMgRuIn3", "space_group": "Pmma", "property": "Bader charges", "method": {"name": "r²SCAN, with Bader's analysis of the density", "program": "our DFT code", "known_error": "In our tests on over 100 crystals, our DFT code's and VASP's mean charges of an element differed by 0.01 e in the median, and by about 0.3 e at most, in perchlorates, where our DFT code's match a calculation with all the electrons."}, "notes": ["Sites are numbered by element in the order of the structure's list, and are given only where an element's atoms differ by 0.05 e or more.", "A Bader charge is not an oxidation state: in a salt it's usually smaller, and in an alloy it also counts how the atoms share the space.", "Our own script averages the atoms' charges, and gives any maximum of the density on a bond between two like atoms of a non-metal or metalloid to those atoms.", "Electrons between the atoms, as in an electride, count as an atom's unless the density has a maximum there."], "structure": {"cell": {"a": 8.561, "b": 4.449, "c": 7.208}, "sites": [["La", "2e", 0.25, 0, 0.4138], ["Mg", "2a", 0, 0, 0], ["Ru", "2e", 0.25, 0, 0.775], ["In", "2f", 0.25, 0.5, 0.0474], ["In", "4j", 0.0516, 0.5, 0.7022]], "relaxed_in": "r²SCAN", "starting_structure": "a guess, made by putting other elements into another crystal's structure, and relaxing or resizing it with learned potentials"}, "values": {"mean_charges_e": {"La": 1.28, "Mg": 1.52, "Ru": -1.47, "In": -0.44}, "charges_of_unlike_sites_e": {"In1": -0.53, "In2": -0.4}, "mean_basin_volumes_Å3": {"La": 24.5, "Mg": 6.7, "Ru": 25.5, "In": 26.8}}, "ground_state": {"method": "r²SCAN", "program": "our DFT code", "energy_above_hull_meV_per_atom": 0, "magnetic_order": "none"}, "run_times": {"this_property": ["Our DFT code, r²SCAN single point with Bader charges (12 atoms, 320 k-points): 18 s on 16 vCPUs (AMD EPYC)."]}}